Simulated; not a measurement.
{"reaction": "Pt(CH3)2(cod) + OH → Pt(cyclo[CH2CH2CHCHCH2CHCHCH])(CH3)2 + H2O", "what": "Abstraction in the gas: OH takes H from C.", "abbreviations": {"cod": "1,5-cyclooctadiene, C8H12"}, "about": "One reaction of two uncharged molecules in the gas. The first is a precursor for atomic layer or chemical vapour deposition, a fragment of one or the product of its earlier exchanges, and the other a co-reactant, etchant, by-product or radical that it may meet. Such reactions run where doses overlap, and are only analogues of those on a surface. The reaction was listed by rule, so the same pair may react faster in another way, and its molecules may never have been made. Each is taken as a monomer, though some, such as BH3 and many of Al's, dimerise. Formulas show which atoms are joined, and no multiple bonds.", "method": {"program": "PySCF 2.15.1, in Gaussian basis sets with density fitting. Elements beyond Kr have scalar-relativistic core potentials, and lighter ones no relativity.", "search": "The learned potential OrbMol-v2 searched each molecule's shapes, conformers and spins. It sought the path from random guesses with the bonds half made, and by drawing the free molecules together, and followed each saddle down on both sides. Isomers of one complex are taken to interconvert freely.", "structures": "The lowest few forms of each molecule and the lowest path's saddles were relaxed in ωB97X-D3(BJ), in def2-TZVP with def2-SVP on C and H. So were that path's intermediates, and the reactants' complex and the deepest one where the potential binds them by over 34 kJ/mol, in one whole spin. That functional also gave the harmonic vibrations (by finite differences), the dipoles, the Mayer bond orders and the Hirshfeld charges, whose free atoms are spherical, spin-restricted Hartree–Fock ones.", "energies": "Single points on those structures in def2-TZVPD, with no counterpoise correction. ωB97M-V is the main method, and each molecule has the spin that is lowest in it. Open shells are unrestricted, and so is a singlet saddle, pair's complex or molecule with a partly filled d shell, where ωB97X-D3(BJ) finds that lower. Those states were tested for stability only in that functional, from which the others start. The d⁰ molecules of Cr, Ru and Os were tested too, unless a doubt says otherwise, but are taken as open shells only where all four functionals prefer that by 8 kJ/mol or more, since exact exchange favours it. Other singlet molecules are restricted and untested. r²SCAN has no exact exchange, and usually puts barriers too low. Spin–orbit coupling is left out, but for the levels of free O, OH and halogen atoms, which are from separate first-order PBE0 runs in our DFT code.", "thermal_terms": "Ideal gases at 1 bar, of rigid rotors with unscaled harmonic vibrations, each in one conformer. The entropy of modes under about 100 cm⁻¹ is damped by Grimme's formula. All the methods share these terms.", "rates": "Transition-state theory from the free reactants over each saddle, with Eckart's tunnelling. That is in series with their meeting, as hard spheres 5 Å across, and with the products' parting, by detailed balance with such a meeting (or for a single product, with its falling apart at kT/h). They're forward rates, in the limit of high pressure, with any complex in a steady state. An error of 10 kJ/mol changes one eightfold at 300 °C. The shared entropies' error can be tenfold too, and isn't in the spread."}, "known_errors": ["Against measurements on small molecules, ωB97M-V missed three of our five marks. Its reaction enthalpies are off by 7 kJ/mol on average (8%) in 27 cases with no transition metal, which passed, and by 20 (24%) in 14 with one, which missed. Its 16 rates of abstraction are off threefold on average, which passed. Its 12 other rates are off twentyfold, and their changes between like cases by 106%, which missed. The worst are its only two of transition metals: Ti(NMe2)4 with NH3 is ten million times too slow, for no known reason, and Fe(CO)4 with H2, which changes spin, 20,000 times too fast. Its 20 activation energies are off by 7 kJ/mol (42%), which missed. In that order CCSD(T), which lacks that Ti case, is off by 6%, 16%, elevenfold, eightfold and 21%. Four more cases have no calculated rate. Nearly all the rates are of silanes and germanes, and none is of Mo, W, Ru, Rh or Ir, nor of an exchange between centres, a silylation, an addition to an oxo or a transfer of O.", "In 47 random cases with a rate, most of them small, a separate search from other random starts gave one over ten times higher in 1 (2%), by 300,000 times, and over ten times lower in 2.", "DFT refines only the potential's lowest saddle for a stage, unless that fails. "], "molecules": {"Pt(CH3)2(cod)": {"spin": "singlet", "reacting_bonds": ["C–H 1.11 Å, order 0.94"], "charges_e": ["Pt +0.36", "C -0.07"], "dipole_D": 3.82, "symmetry_number": 2}, "OH": {"spin": "doublet", "dipole_D": 1.75, "symmetry_number": 1}, "Pt(cyclo[CH2CH2CHCHCH2CHCHCH])(CH3)2": {"spin": "doublet", "charges_e": ["Pt +0.35"], "dipole_D": 3.62, "symmetry_number": 1}, "H2O": {"spin": "singlet", "reacting_bonds": ["O–H 0.96 Å, order 1.00"], "dipole_D": 2.05, "symmetry_number": 2}}, "reaction_enthalpy_at_298_K_kJ_mol": {"ωB97M-V": -115.9, "PW6B95-D3(BJ)": -123.1, "PBE0-D3(BJ)": -119.7, "r²SCAN-D4": -127.7, "range": "11.8 kJ/mol, 10% of their mean size", "signs": "agree"}, "of_which_zero_point_kJ_mol": -3.7, "reaction_entropy_at_298_K_J_mol_K": 21.1, "ωB97M-V_reaction_free_energy_at_1_bar_kJ_mol": {"100 °C": -123.7, "200 °C": -125.8, "300 °C": -128.0, "400 °C": -130.2}, "paths": [{"whole_spin": "doublet", "tries": 208, "path": "The lowest found. A lower one may exist.", "stages": [{"saddle_between": "the reactants' complex and the products' complex, by descents on the potential, whose saddle is like this one", "imaginary_mode_cm-1": "796i", "enthalpy_over_the_free_reactants_at_298_K_kJ_mol": {"ωB97M-V": -16.0, "PW6B95-D3(BJ)": -25.9, "PBE0-D3(BJ)": -30.4, "r²SCAN-D4": -44.7, "range": "28.7 kJ/mol, 98% of their mean size", "signs": "agree"}, "of_which_zero_point_kJ_mol": -3.9, "entropy_at_298_K_J_mol_K": -135.3, "parting": ["C–H 1.19 Å, order 0.71"], "forming": ["O–H 1.38 Å, order 0.32"], "charge_on_the_first_reactants_atoms_e": 0.11, "spin_on_them": 0.33, "structure_Å": "Pt 0.00 0.00 0.00; C -0.26 0.28 -2.02; H 0.33 -0.47 -2.58; H -1.32 0.16 -2.32; H 0.08 1.27 -2.34; C 1.83 0.90 -0.24; H 2.33 0.59 -1.18; H 2.52 0.69 0.60; H 1.68 1.99 -0.30; C -2.16 -0.40 0.45; H -2.69 0.17 -0.33; C -1.56 -1.58 0.04; H -1.68 -1.87 -1.01; C -0.99 -2.65 0.93; H -0.11 -3.13 0.28; H -1.68 -3.50 1.07; C -0.34 -2.16 2.22; H -1.09 -2.01 3.01; H 0.33 -2.96 2.58; C 0.48 -0.90 2.01; H 1.57 -1.04 1.96; C 0.03 0.39 2.19; H 0.78 1.18 2.30; C -1.38 0.81 2.56; H -1.50 0.79 3.66; H -1.50 1.86 2.26; C -2.48 -0.02 1.88; H -2.69 -0.93 2.46; H -3.42 0.56 1.89; O 1.06 -3.25 -0.44; H 1.15 -2.29 -0.63"}], "lowest_complexes_found": [{"what": "the products' complex", "enthalpy_over_the_free_reactants_at_298_K_kJ_mol": {"ωB97M-V": -136.9, "PW6B95-D3(BJ)": -142.4, "PBE0-D3(BJ)": -141.0, "r²SCAN-D4": -150.9, "range": "14.0 kJ/mol, 10% of their mean size", "signs": "agree"}, "entropy_at_298_K_J_mol_K": -98.1, "parting": ["C–H 2.80 Å, order 0.00"], "forming": ["O–H 0.97 Å, order 0.92"], "charge_on_the_first_reactants_atoms_e": 0.17, "spin_on_them": 1.0}, {"what": "the reactants' complex", "enthalpy_over_the_free_reactants_at_298_K_kJ_mol": {"ωB97M-V": -83.0, "PW6B95-D3(BJ)": -80.9, "PBE0-D3(BJ)": -77.1, "r²SCAN-D4": -97.6, "range": "20.5 kJ/mol, 24% of their mean size", "signs": "agree"}, "entropy_at_298_K_J_mol_K": -133.2, "parting": ["C–H 1.10 Å, order 0.92"], "forming": ["O–H 2.38 Å, order 0.00"], "other_bonds_between_the_two": ["Pt–O 2.16 Å, order 0.76"], "charge_on_the_first_reactants_atoms_e": 0.29, "spin_on_them": 0.66}]}], "rates": {"°C": [100, 200, 300, 400], "log10_rate_constant_cm3_per_molecule_and_s": {"ωB97M-V": [-11.3, -11.6, -11.8, -11.9], "PW6B95-D3(BJ)": [-10.0, -10.6, -10.9, -11.2], "PBE0-D3(BJ)": [-9.6, -10.1, -10.5, -10.8], "r²SCAN-D4": [-9.3, -9.3, -9.5, -9.8], "range": [2.0, 2.3, 2.3, 2.1]}, "ωB97M-V_log10_chance_per_collision": [-2.0, -2.4, -2.7, -2.8], "ωB97M-V_limited_at_300_°C_by": "a saddle", "ωB97M-V_tunnelling_factor_at_the_highest_saddle": [1.0, 1.0, 1.0, 1.0]}, "doubts": ["Some of these results are doubtful; see the notes after them."], "notes_on_the_results": {"doubts": ["Its highest saddle lies below the free reactants in electronic energy, where transition-state theory overstates the rate. No barrier was sought on the way into the complex before it."]}, "run_times": ["search over shapes, conformers and spins, with the learned potential OrbMol-v2, 2 runs (28 to 29 atoms): 116 to 180 s each on 16 vCPUs (AMD EPYC).", "ωB97X-D3(BJ) relaxations and vibrations, and single points in four functionals, in PySCF, 2 runs (28 to 29 atoms): 2,460 to 5,615 s each on 8 vCPUs (AMD EPYC).", "search over shapes, conformers and spins, with the learned potential OrbMol-v2, 2 runs (2 to 3 atoms): 9 to 13 s each on 4 vCPUs (Intel Xeon).", "ωB97X-D3(BJ) relaxations and vibrations, and single points in four functionals, in PySCF, 2 runs (2 to 3 atoms): 7 to 18 s each on 4 vCPUs (AMD EPYC).", "search for a reaction's path, with the learned potential OrbMol-v2, 2 runs (31 atoms): 1,410 to 1,664 s each on 16 vCPUs (AMD EPYC).", "ωB97X-D3(BJ) saddle search and vibrations, and single points in four functionals, in PySCF (31 atoms): 4,692 s on 16 vCPUs (AMD EPYC).", "ωB97X-D3(BJ) relaxation of a complex, its vibrations, and single points in four functionals, in PySCF, 2 runs (31 atoms): 3,484 to 5,018 s each on 16 vCPUs (AMD EPYC)."]}